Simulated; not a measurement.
{"property": "energy of slip along a plane", "host": "Al3Sc", "host_structure": "L1₂", "slip": "slip by 1/6[1 1 -2] on (1 1 1)", "condition": "+3% of normal strain", "series": ["The slip by 1/6[1 1 -2] on (1 1 1) in L1₂ Al3Sc, by normal strain"], "definition": "It's the generalised stacking-fault energy: the excess over the perfect crystal, for each unit of area, as the crystal above a plane slips on that below. Its highest value is the unstable fault energy, and isn't a dislocation's Peierls barrier. On the straight path the atoms and the cell relax only along the normal. No atom relaxes along the vector, and the plane keeps its smallest cell, so a lower route may exist. Where the plane has unlike gaps between its layers of atoms, the curve is for one of them, which the structure shows. The strain lies along the normal, with the plane's lattice held. Every functional's energy is at r²SCAN's constant normal stress, and counts the work done against that, which is most of the strain's effect, so their agreement on it says little.", "method": "r²SCAN, with plane waves and PAW, in a leaning periodic cell of 36 atoms with no vacuum, and one slip plane in its 22 Å. The learned potential PET-MAD mapped 77 shifts, up to 0.6 Å to either side of the straight path, in the unstrained neutral crystal. It found no route over 4% lower, and r²SCAN's top fell by under 2% when it was shaken and freed sideways. The plane waves faded out smoothly about a cutoff of 330 eV, with Gaussian smearing of 0.2 eV, and energies are taken to zero width. It was relaxed on 6×6×2 k-points, and its energy is on 10×10×2. The DFT code's search for lower electronic states ran on each final structure, on the coarser mesh, and included magnetic ones. PBEsol, RPBE and LDA repeated the highest points and the end as single points on r²SCAN's structures, at 300, 300 and 300 eV. The structures were scaled by 0.996 for PBEsol, 1.013 for RPBE and 0.987 for LDA, which brings the pure host to that functional's own volume. There is no spin–orbit coupling, and no vibration or temperature. Neighbours are listed out to 3.53 Å, or to 1.22 times the nearest one's distance if that is more.", "known_errors": "The energy of slip hasn't been checked against measurements. Cells half as long again moved six curves' tops by 0.3% on average. A search on a wider grid, with about four times the points, found no lower unbroken path for any of 20 curves drawn at random. The effect of strain or of carriers hasn't been checked against measurements.", "geometry_r2SCAN": {"vector_in_the_printed_cells_ang": [-1.445, -0.834, 0.0], "its_length_ang": 1.668, "gap_between_the_atomic_planes_ang": 2.43}, "straight_path": {"highest_energy_mJ_per_m2": {"r2SCAN": 505, "PBEsol": 451, "RPBE": 374, "LDA": 493}, "agreement": "The methods agree on the sign. They span 131, or 29% of their mean size.", "its_share_of_the_vector": 0.72, "steepest_slope_r2SCAN_GPa": 6.73, "curve_r2SCAN": {"share_of_the_vector": [0.1, 0.2, 0.3, 0.4, 0.5, 0.6, 0.7, 0.72, 0.8, 0.9, 1.0], "energy_mJ_per_m2": [31.4, 112, 218, 328, 422, 483, 505, 505, 495, 468, 452], "restoring_stress_GPa": [3.56, 5.79, 6.62, 6.19, 4.68, 2.54, 0.44, 0.02, -1.24, -1.56, -0.22], "expansion_along_the_normal_ang": [0.01, 0.04, 0.08, 0.13, 0.17, 0.21, 0.23, 0.23, 0.24, 0.24, 0.23], "shortest_distance_across_the_plane_ang": ["Al–Al 2.91", "Al–Al 2.89", "Al–Al 2.90", "Al–Al 2.90", "Al–Al 2.91", "Al–Al 2.92", "Al–Al 2.93", "Al–Al 2.93", "Al–Al 2.93", "Al–Al 2.94", "Al–Al 2.87"]}, "at_the_highest_point_r2SCAN": {"on_the_coarser_mesh_mJ_per_m2": 475, "nearest_inequivalent_atoms": [{"element": "Sc", "height_ang": -1.31, "neighbours_ang": "6 Al at 2.893, 2 Al at 2.898, 1 Al at 2.911, 2 Al at 3.019, 1 Sc at 3.487", "bader_charge_e": 1.29}, {"element": "Al", "height_ang": -1.21, "neighbours_ang": "4 Al at 2.890, 2 Sc at 2.892, 2 Al at 2.928, 1 Sc at 2.979, 2 Al at 2.986, 1 Al at 3.322", "bader_charge_e": -0.42}, {"element": "Al", "height_ang": -1.18, "neighbours_ang": "4 Al at 2.890, 2 Sc at 2.893, 1 Al at 2.928, 1 Sc at 3.000, 1 Al at 3.006, 1 Sc at 3.019, 1 Al at 3.020, 1 Al at 3.284", "bader_charge_e": -0.42}, {"element": "Al", "height_ang": 1.31, "neighbours_ang": "4 Al at 2.890, 2 Sc at 2.893, 1 Al at 2.928, 1 Sc at 3.000, 1 Al at 3.006, 1 Sc at 3.019, 1 Al at 3.020, 1 Al at 3.284", "bader_charge_e": -0.42}, {"element": "Al", "height_ang": 1.34, "neighbours_ang": "4 Al at 2.890, 2 Sc at 2.892, 2 Al at 2.928, 1 Sc at 2.979, 2 Al at 2.986, 1 Al at 3.322", "bader_charge_e": -0.42}, {"element": "Sc", "height_ang": 1.44, "neighbours_ang": "6 Al at 2.893, 2 Al at 2.898, 1 Al at 2.912, 2 Al at 3.019, 1 Sc at 3.487", "bader_charge_e": 1.29}], "cell_ang": [[5.779, 0.0, 0.0], [2.89, 5.005, 0.0], [-1.04, -0.601, 22.104]], "atoms_ang": ["Al 4.335 4.171 1.095", "Al 5.779 1.668 1.095", "Al 7.224 4.171 1.090", "Sc 2.890 1.668 1.076", "Al 4.335 0.834 3.523", "Al 2.890 3.337 3.523", "Al 1.445 0.834 3.521", "Sc 5.779 3.337 3.525", "Al 1.445 2.503 5.960", "Al 2.890 0.000 5.960", "Al 4.335 2.503 5.944", "Sc 0.000 0.000 5.968", "Al 4.335 4.171 8.461", "Al 5.779 1.668 8.461", "Al 7.224 4.171 8.436", "Sc 2.890 1.668 8.330", "Al 3.294 0.234 10.955", "Al 1.849 2.736 10.955", "Al 0.405 0.234 10.980", "Sc 4.739 2.736 11.086", "Al 6.184 1.902 13.456", "Al 4.739 4.405 13.456", "Al 3.294 1.902 13.472", "Sc 7.629 4.405 13.449", "Al 3.294 3.570 15.893", "Al 4.739 1.068 15.893", "Al 6.184 3.570 15.895", "Sc 1.849 1.068 15.891", "Al 3.294 0.234 18.322", "Al 1.849 2.736 18.322", "Al 0.405 0.234 18.326", "Sc 4.739 2.736 18.340", "Al 6.184 1.902 20.760", "Al 4.739 4.405 20.760", "Al 3.294 1.902 20.760", "Sc 7.629 4.405 20.760"]}}, "energy_at_the_straight_path's_end_mJ_per_m2": {"r2SCAN": 452, "PBEsol": 400, "RPBE": 322, "LDA": 446}, "perfect_crystal_r2SCAN": {"space_group": "Pm-3m (221)", "unstrained_cell_to_which_the_indices_refer": {"a_ang": 4.087, "b_ang": 4.087, "c_ang": 4.087, "alpha": 90.0, "beta": 90.0, "gamma": 90.0}, "bulk_modulus_at_fixed_shape_and_sites_GPa": 94, "stress_xx_yy_zz_GPa_tension_positive": [1.1, 1.1, 5.3], "atoms": [{"element": "Al", "neighbours_ang": "4 Al at 2.890, 2 Sc at 2.890, 4 Al at 2.948, 2 Sc at 2.948", "bader_charge_e": -0.43}, {"element": "Sc", "neighbours_ang": "6 Al at 2.890, 6 Al at 2.948", "bader_charge_e": 1.28}]}, "run_times": ["r²SCAN relaxation of the perfect crystal, in the DFT code (4 atoms): 14 s on 8 vCPUs (AMD EPYC).", "a search of paths of slip on the learned potential PET-MAD (24 atoms): 31 s on 16 vCPUs (AMD EPYC).", "r²SCAN single points of the perfect crystal, in the DFT code (36 atoms): 104 s on 8 vCPUs (Intel Xeon).", "r²SCAN relaxations and single points along a slip, in the DFT code, 12 runs (36 atoms): 81 to 1,392 s each on 16 vCPUs (AMD EPYC, Intel Xeon, Intel Xeon 6975P-C).", "PBEsol search for the perfect crystal's volume, in the DFT code (4 atoms): 5 s on 8 vCPUs (AMD EPYC).", "PBEsol single points on r²SCAN's structures, in the DFT code (36 atoms): 197 s on 16 vCPUs (Intel Xeon).", "RPBE search for the perfect crystal's volume, in the DFT code (4 atoms): 6 s on 8 vCPUs (AMD EPYC).", "RPBE single points on r²SCAN's structures, in the DFT code (36 atoms): 108 s on 16 vCPUs (Intel Xeon).", "LDA search for the perfect crystal's volume, in the DFT code (4 atoms): 5 s on 8 vCPUs (AMD EPYC).", "LDA single points on r²SCAN's structures, in the DFT code (36 atoms): 181 s on 16 vCPUs (Intel Xeon)."]}